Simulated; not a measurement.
{"property": "segregation of a dopant, solute or vacancy to a planar fault", "host": "Ge", "host_structure": "diamond-cubic", "fault": "intrinsic stacking fault on (1 1 1)", "guest": "In on a site of Ge, neutral, with its carrier, as in a heavily doped crystal", "series": ["Guests on sites of Ge at the intrinsic stacking fault on (1 1 1) in diamond-cubic Ge"], "definition": "A segregation energy is that of the cell with the guest at a site, less that with it at the reference, 12.7 Å from the fault's middle. A negative one means that the fault binds the guest. The record is for this charge alone, which needn't be the stable one. The dopant's carrier stays in the cell, at 2.3×10²⁰ per cm³, so a shallow one stands for a heavily doped crystal, and not for a lone neutral dopant.", "method": "r²SCAN in VASP 6.6.1, with plane waves and PAW, in a fixed periodic cell of 192 sites, in which the faults lie 26 Å apart and the guest 13.9 Å from its images. The learned potential PET-MAD, which knows no charge, relaxed 20 starts, with the guest or its neighbours pushed off each site. r²SCAN relaxed every atom, from each ideal site, shaken and without symmetry. It took the PAW files Ge and In_d, and our own optimiser moved the atoms. Any Bader charges are critic2's, on VASP's grid, and any moments are within the PAW spheres. The plane waves had a cutoff of 350 eV, with Gaussian smearing of 0.05 eV, and energies are taken to zero width. It was relaxed on 3×3×1 k-points, and its energy is on 5×5×2. Each final structure was run with and without spin, on the coarser mesh, unless it had closed shells and a gap of over 0.4 eV, and the lower state kept. HSE06 and PBEsol repeated the main sites as single points on r²SCAN's structures, at 350 and 350 eV. The structures were scaled by 1.004 for PBEsol, which brings the pure host to that functional's own volume. HSE06 began from r²SCAN's spin, at the one k-point (¼, ¼, ¼) and with a coarser grid for the orbitals, and its energies add r²SCAN's change from those to its own mesh and grid. There is no spin–orbit coupling, and no vibration or temperature. Neighbours are listed out to 3.00 Å, or to 1.22 times the nearest one's distance if that is more. The clean fault's and the perfect crystal's values are from smaller cells, with their own meshes and cutoffs.", "known_errors": "No segregation energy has been checked against a measurement. Wider or longer cells moved ten guests' energies by 0.003 eV (3%) on average, and at most by 0.019. A search with about three times the starts, and harder shakes, changed one of 32 cases drawn at random by over 0.01 eV: an interstitial H, by 0.08. None of those guests had a lone pair. Any checks and tests that are quoted were made in another program, our DFT code, on like cells. On 33 cases in semiconductors, the two programs' segregation energies differed on average by 0.005 eV (2%) in r²SCAN and 0.004 (2%) in HSE06, and at most by 0.04 of 1.5 eV.", "doubts": ["Some of these results are doubtful; see the notes after them."], "segregation_energy_on_the_site_nearest_the_fault's_middle_eV": {"r2SCAN": -0.101, "HSE06": -0.106, "PBEsol": -0.084}, "agreement": "The methods agree on the sign. They span 0.022, or 23% of their mean size.", "sites": [{"height_ang": -0.41, "segregation_energy_eV": {"r2SCAN": -0.101, "HSE06": -0.106, "PBEsol": -0.084}, "r2SCAN": {"without_the_guest": {"stacking": "hexagonal", "neighbours_ang": "3 Ge at 2.462, 1 Ge at 2.476"}, "neighbours_ang": "1 Ge at 2.570, 3 Ge at 2.576", "move_off_the_site_ang": 0.02, "bader_charge_e": 0.4, "segregation_on_the_coarser_mesh_eV": -0.072}}, {"height_ang": -2.89, "segregation_energy_eV": {"r2SCAN": -0.072, "HSE06": -0.076, "PBEsol": -0.061}, "r2SCAN": {"without_the_guest": {"stacking": "hexagonal", "neighbours_ang": "3 Ge at 2.460, 1 Ge at 2.476"}, "neighbours_ang": "4 Ge at 2.569", "move_off_the_site_ang": 0.01, "bader_charge_e": 0.4, "segregation_on_the_coarser_mesh_eV": -0.046}}, {"height_ang": -3.71, "segregation_energy_eV": {"r2SCAN": -0.048}, "r2SCAN": {"without_the_guest": {"stacking": "cubic", "neighbours_ang": "4 Ge at 2.460"}, "neighbours_ang": "1 Ge at 2.558, 3 Ge at 2.571", "move_off_the_site_ang": 0.01, "bader_charge_e": 0.4, "segregation_on_the_coarser_mesh_eV": -0.021}}, {"height_ang": -10.27, "segregation_energy_eV": {"r2SCAN": -0.005}, "r2SCAN": {"without_the_guest": {"stacking": "cubic", "neighbours_ang": "4 Ge at 2.459"}, "neighbours_ang": "4 Ge at 2.562", "move_off_the_site_ang": 0.01, "bader_charge_e": 0.4, "segregation_on_the_coarser_mesh_eV": -0.004}}, {"height_ang": -12.73, "role": "the reference", "stands_at_eV": 0.0, "r2SCAN": {"without_the_guest": {"stacking": "cubic", "neighbours_ang": "4 Ge at 2.459"}, "neighbours_ang": "4 Ge at 2.563", "move_off_the_site_ang": 0.0, "bader_charge_e": 0.4}}], "relaxation_volume_at_the_reference_from_the_cell's_pressure_r2SCAN_ang3": 10.9, "clean_fault_r2SCAN": {"energy_mJ_per_m2": 77.3, "expansion_along_the_normal_ang": 0.038, "volume_for_each_site_ang3": 22.94}, "perfect_crystal_r2SCAN": {"space_group": "Fd-3m (227)", "unstrained_cell_to_which_the_indices_refer": {"a_ang": 5.68, "b_ang": 5.68, "c_ang": 5.68, "alpha": 90.0, "beta": 90.0, "gamma": 90.0}, "bulk_modulus_at_fixed_shape_and_sites_GPa": 73, "unstrained_gap_on_its_own_denser_mesh_eV": 0.37}, "structures_r2SCAN": {"about": "The atoms are those nearest the guest, in Å from it, with z along the fault's normal.", "cell_ang": [[12.049, -6.957, 0.0], [0.0, 13.913, 0.0], [0.0, 0.0, 26.272]], "at_a_height_of_-0.41_ang": ["In 0.000 0.000 0.000", "Ge 0.000 0.000 -2.570", "Ge 2.095 1.210 0.885", "Ge 0.000 -2.419 0.885", "Ge -2.095 1.210 0.885", "Ge 2.041 3.492 0.025", "Ge 4.045 0.022 0.025", "Ge -2.004 -3.514 0.025", "Ge 2.004 -3.514 0.025", "Ge -4.045 0.022 0.025", "Ge -2.041 3.492 0.025", "Ge -2.008 1.160 -3.328", "Ge 2.009 1.160 -3.328", "Ge 0.000 -2.320 -3.328", "Ge 2.037 1.176 3.333", "Ge 0.000 -2.352 3.333", "Ge -2.037 1.176 3.333", "Ge 0.000 0.000 4.111"], "at_the_reference": ["In 0.000 0.000 0.000", "Ge -0.001 0.001 2.561", "Ge 2.092 1.207 -0.860", "Ge -2.092 1.207 -0.860", "Ge 0.000 -2.415 -0.860", "Ge -2.038 3.492 -0.014", "Ge 2.039 3.492 -0.014", "Ge 4.044 0.018 -0.014", "Ge -2.005 -3.512 -0.014", "Ge 2.006 -3.512 -0.014", "Ge -4.044 0.018 -0.014", "Ge 2.008 -1.159 3.316", "Ge -2.010 -1.159 3.316", "Ge -0.001 2.320 3.316", "Ge -2.039 1.176 -3.295", "Ge 2.041 1.176 -3.295", "Ge 0.001 -2.357 -3.295"]}, "notes_on_the_results": {"doubts": ["In HSE06 a structure had a closed gap at its one k-point."]}, "run_times": ["r²SCAN relaxation of the perfect crystal, in VASP (2 atoms): 169 s on 16 vCPUs (AMD EPYC).", "r²SCAN relaxation of a fault, with single points of it and of the perfect crystal, in VASP (16 atoms): 243 s on 32 vCPUs (AMD EPYC).", "a search of a guest's sites and forms on the learned potential PET-MAD (192 atoms): 107 s on 16 vCPUs (AMD EPYC).", "r²SCAN runs of the wide cell without a guest, in VASP, 2 runs (192 atoms): 1,751 to 3,883 s each on 32 vCPUs (AMD EPYC).", "r²SCAN relaxation and single point of a guest at one site, in VASP, 5 runs (192 atoms): 9,279 to 17,266 s each on 32 vCPUs (AMD EPYC).", "HSE06 single points on r²SCAN's structures, in VASP, 3 runs (192 atoms): 2,415 to 2,779 s each on 32 vCPUs (AMD EPYC).", "PBEsol search for the perfect crystal's volume, in VASP (2 atoms): 15 s on 16 vCPUs (AMD EPYC).", "PBEsol single points on r²SCAN's structures, in VASP, 3 runs (192 atoms): 4,069 to 5,801 s each on 32 vCPUs (AMD EPYC, Intel Xeon)."]}